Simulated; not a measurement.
{"material": "C2/m Ga₂O₃(100) on Ibam SiS₂(100)", "family": "junctions of semiconductors and insulators", "design": {"substrate": "SiS2", "film": "Ga2O3", "fit": 1}, "method": "One abrupt interface between two stoichiometric slabs in vacuum, at 0 K, with the film strained to the substrate. Indices are on the axes of each space group's standard setting. Each crystal was relaxed beforehand in r²SCAN+rVV10 in VASP. The learned potential PET-MAD ranked its faces and endings, and with D3 chose the arrangement, and but for magnetic metals and some other magnets set the film's thinning and inner displacements and each slab's far face, which DFT holds as they are. r²SCAN+rVV10 in our DFT code (PAW, 480 eV, dipole correction) relaxed up to 6 Å on each side of the interface, and the same atoms of each slab alone, for up to three pairs of endings. The values are those of the pair with the highest work of separation less the cost of its two cuts, which is the potential's less what the bare slabs gain in DFT. Band edges are those of the unstrained bulk crystals in HSE06, plus any spin–orbit shift from r²SCAN in VASP, lined up by the atoms' potentials in each slab's middle, and followed to the interface along any field there.", "check_against_measurements": {"summary": "The valence offsets were compared with published measurements on 103 pairs, whatever face was measured, and the conduction offsets on 40, many of them derived from measured gaps. They were 0.91 and 0.93 eV off (root mean square). Half of the valence offsets were within 0.38 eV, but 19 missed by over 1 eV, and the worst by 3.9 eV. Sorted afterwards, those with a face that is said to be made neutral by a partly filled plane, or with a warning of a field, did no better than predicting no change, and those with a gap of over 6 eV were about 1.2 eV off. The work and the dipole are unchecked. About a fifth of the library was added after this comparison: most of its magnets, ordered alloys and semimetals, every crystal of over 24 atoms, and those with Pr, Nd or a noble gas.", "properties": {"valence offset": {"bar": "missed, with a mean error in a change of 0.92 eV, against a bar of 0.35 and 1.76 for predicting no change", "least_change_taken_as_resolved": "0.95 eV"}, "conduction offset": {"bar": "missed, with a mean error in a change of 0.70 eV, against a bar of 0.35 and 1.42 for predicting no change", "least_change_taken_as_resolved": "0.95 eV"}}}, "known_limit": "Our DFT code often warns that a k-mesh, which is shifted off Γ, lacks the crystal's symmetry. For 107 bulk crystals with that warning, the HSE06 gaps were within 0.1 eV of VASP's. Its effect on the slabs is untested.", "warnings": ["Nothing tests how far the two crystals would react in time, or whether this interface could be grown. Other faces, endings or oxygen contents can give very different values."], "substrate": {"formula": "SiS2", "space_group": "Ibam", "lattice_lengths_A": [5.58, 9.494, 5.525], "face": "(100)", "cells_in_the_ending": 1, "outer_planes_before_relaxing": "S₂, Si₂ at 1.2 Å, S₂ at 2.3 Å, S₂ at 2.8 Å", "on_the_relaxed_bare_face": "each element's outermost atom lies at a depth of 0.0 Å for S and 1.2 Å for Si", "hse06_gap_eV": 3.88, "r2scan_rvv10_gap_without_spin_orbit_coupling_eV": 3.13, "spin_orbit_coupling_included": false, "bare_ionisation_energy_eV": 6.87, "bare_electron_affinity_eV": 3.0}, "film": {"formula": "Ga2O3", "space_group": "C2/m", "lattice_lengths_A": [12.235, 3.04, 5.807], "face": "(100)", "cells_in_the_ending": 1, "outer_planes_before_relaxing": "GaO₂, Ga at 1.0 Å, O₂ at 2.1 Å", "on_the_relaxed_bare_face": "each element's outermost atom lies at a depth of 0.0 Å for O and 0.2 Å for Ga", "note": "The lattice lengths are the unstrained crystal's, and the bare levels the strained film's.", "hse06_gap_eV": 4.17, "r2scan_rvv10_gap_without_spin_orbit_coupling_eV": 2.97, "spin_orbit_coupling_included": true, "bare_ionisation_energy_eV": 8.09, "bare_electron_affinity_eV": 3.92}, "fit": "3 cells of Ga₂O₃(100) on 1 of SiS₂(100), with [001] along [001], in 52.4 Å² and 162 atoms; the film is strained by +4.1% and −4.9% in the plane and +0.7% along its normal", "values": {"valence_offset_eV": -0.75, "conduction_offset_eV": -0.46, "work_of_separation_J_per_m2": 0.2, "shortest_distance_across_A": 2.86, "interface_dipole_eV": 0.46, "alignment": "staggered (type II), with the lower conduction edge in Ga₂O₃ and the higher valence edge in SiS₂"}, "standard_errors": {}, "definitions": {"valence_offset_eV": "The film's valence edge less the substrate's.", "conduction_offset_eV": "The film's conduction edge less the substrate's.", "work_of_separation_J_per_m2": "The energy to part the interface into two relaxed slabs, with the film still strained.", "shortest_distance_across_A": "The shortest distance between an atom of the substrate and one of the film.", "interface_dipole_eV": "How far joining raises the film's levels against the substrate's, from where a common vacuum level puts them."}, "search": ["the learned potential PET-MAD, with D3's dispersion, relaxed 32 placings, and has a work of separation of 0.20 J/m² for this one", "SiS₂ ends, before relaxing and in one cell of its face, in S₂, Si₂ at 1.2 Å, S₂ at 2.3 Å, S₂ at 2.8 Å", "Ga₂O₃ ends, before relaxing and in one cell of its face, in GaO₂, Ga at 1.0 Å, O₂ at 2.1 Å"], "other_endings": [], "bonding": "shortest distance across 2.86 Å (Ga–S, the film's atom first); contacts within 1.17 times their covalent radii and 0.7 Å of both atoms' shortest: none", "structure": {"cell_A": [[5.525, 0.0, 0.0], [0.0, 9.494, 0.0], [0.0, 0.0, 57.6]], "symbols": "S S Si Si S S S S Si Si S S S S Si Si S S S S Si Si S S S S Si Si S S S S Si Si S S S S Si Si S S O O Ga Ga O O Ga Ga O O O O Ga Ga O O Ga Ga O O O O Ga Ga O O Ga Ga O O O O Ga Ga O O Ga Ga O O O O Ga Ga O O Ga Ga O O O O Ga Ga O O Ga Ga O O O O Ga Ga O O Ga Ga O O O O Ga Ga O O Ga Ga O O O O Ga Ga O O Ga Ga O O O O Ga Ga O O Ga Ga O O O O Ga Ga O O Ga Ga O O O O Ga Ga O O Ga Ga O O", "substrate_atoms": 42, "positions_from_the_learned_potential_A": [[2.78, 8.35, 6.82], [0.02, 1.13, 6.82], [1.4, 9.48, 7.98], [4.16, 9.48, 7.98], [2.78, 1.13, 9.14], [0.02, 8.33, 9.13], [0.01, 3.62, 9.68], [2.77, 5.87, 9.69], [4.15, 4.74, 10.86], [1.39, 4.74, 10.86], [0.01, 5.87, 12.03], [2.77, 3.61, 12.02], [2.76, 8.37, 12.48], [-0.0, 1.13, 12.48], [1.38, 0.0, 13.65], [4.14, 0.0, 13.65], [2.76, 1.13, 14.82], [-0.0, 8.37, 14.82], [-0.0, 3.62, 15.27], [2.76, 5.88, 15.27], [4.14, 4.75, 16.44], [1.38, 4.75, 16.44], [-0.0, 5.88, 17.61], [2.76, 3.62, 17.61], [2.76, 8.37, 18.06], [-0.0, 1.13, 18.06], [1.38, 0.0, 19.23], [4.14, 0.0, 19.23], [2.76, 1.13, 20.4], [-0.0, 8.37, 20.4], [5.45, 3.62, 20.89], [2.69, 5.88, 20.87], [4.07, 4.75, 22.05], [1.31, 4.76, 22.05], [5.45, 5.88, 23.22], [2.69, 3.64, 23.23], [2.63, 8.26, 23.84], [5.39, 1.06, 23.73], [1.26, 9.47, 24.93], [4.0, 9.48, 24.93], [2.63, 1.16, 26.03], [5.39, 8.36, 26.12], [5.26, 8.69, 50.78], [2.85, 8.69, 50.77], [4.06, 7.11, 50.54], [1.29, 8.69, 49.8], [1.28, 7.11, 48.8], [4.08, 7.11, 48.65], [4.05, 8.69, 47.7], [1.39, 0.78, 46.83], [2.51, 8.69, 46.76], [0.03, 8.69, 46.66], [1.14, 7.1, 44.85], [4.15, 0.81, 44.72], [5.28, 8.72, 44.7], [2.62, 7.11, 43.75], [2.6, 8.69, 42.77], [5.45, 8.7, 42.77], [5.43, 7.12, 41.79], [2.77, 8.68, 40.83], [3.9, 7.1, 40.81], [1.39, 7.14, 40.69], [2.52, 8.68, 38.87], [0.01, 8.72, 38.74], [1.14, 7.13, 38.72], [4.01, 8.7, 37.77], [3.99, 7.11, 36.79], [1.31, 7.12, 36.79], [1.29, 8.7, 35.8], [4.16, 0.77, 34.85], [5.29, 8.68, 34.83], [2.77, 8.72, 34.71], [3.89, 7.12, 32.89], [1.4, 0.79, 32.78], [2.52, 8.7, 32.73], [5.38, 7.14, 31.84], [5.36, 8.71, 30.87], [2.64, 8.7, 30.76], [2.62, 7.12, 29.77], [5.37, 8.71, 28.96], [1.07, 7.11, 28.79], [4.16, 7.11, 28.77], [5.26, 2.36, 50.78], [2.85, 2.37, 50.77], [4.06, 0.78, 50.54], [1.29, 2.36, 49.8], [1.28, 0.78, 48.8], [4.08, 0.78, 48.65], [4.05, 2.36, 47.7], [1.39, 3.95, 46.83], [2.51, 2.36, 46.76], [0.03, 2.37, 46.66], [1.14, 0.77, 44.85], [4.15, 3.97, 44.72], [5.28, 2.39, 44.7], [2.62, 0.78, 43.75], [2.6, 2.37, 42.77], [5.45, 2.38, 42.77], [5.43, 0.79, 41.79], [2.77, 2.35, 40.83], [3.9, 0.77, 40.81], [1.39, 0.81, 40.69], [2.52, 2.35, 38.87], [0.01, 2.39, 38.74], [1.14, 0.81, 38.72], [4.01, 2.37, 37.77], [3.99, 0.78, 36.79], [1.31, 0.79, 36.79], [1.29, 2.37, 35.8], [4.16, 3.93, 34.85], [5.29, 2.35, 34.83], [2.77, 2.39, 34.71], [3.89, 0.79, 32.9], [1.4, 3.96, 32.8], [2.52, 2.38, 32.73], [5.38, 0.79, 31.84], [5.36, 2.39, 30.92], [2.64, 2.38, 30.77], [2.62, 0.8, 29.78], [5.37, 2.39, 29.03], [1.06, 0.81, 28.8], [4.17, 0.82, 28.78], [5.26, 5.53, 50.78], [2.85, 5.53, 50.77], [4.06, 3.95, 50.54], [1.29, 5.53, 49.8], [1.28, 3.94, 48.8], [4.08, 3.94, 48.65], [4.05, 5.53, 47.7], [1.39, 7.11, 46.83], [2.51, 5.53, 46.76], [0.03, 5.53, 46.66], [1.14, 3.94, 44.85], [4.15, 7.13, 44.72], [5.28, 5.55, 44.7], [2.62, 3.95, 43.75], [2.6, 5.53, 42.77], [5.45, 5.54, 42.77], [5.43, 3.96, 41.79], [2.77, 5.52, 40.83], [3.9, 3.94, 40.81], [1.39, 3.97, 40.69], [2.52, 5.52, 38.87], [0.01, 5.55, 38.74], [1.14, 3.97, 38.72], [4.01, 5.53, 37.77], [3.99, 3.95, 36.79], [1.31, 3.96, 36.79], [1.29, 5.54, 35.8], [4.16, 7.1, 34.85], [5.29, 5.52, 34.83], [2.77, 5.55, 34.71], [3.88, 3.96, 32.9], [1.4, 7.13, 32.78], [2.52, 5.54, 32.73], [5.38, 3.97, 31.87], [5.36, 5.54, 30.91], [2.64, 5.53, 30.77], [2.62, 3.96, 29.76], [5.37, 5.54, 29.02], [1.06, 3.96, 28.79], [4.17, 3.96, 28.76]], "relaxed_positions_A": [[2.78, 8.35, 6.82], [0.02, 1.13, 6.82], [1.4, 9.48, 7.98], [4.16, 9.48, 7.98], [2.78, 1.13, 9.14], [0.02, 8.33, 9.13], [0.01, 3.62, 9.68], [2.77, 5.87, 9.69], [4.15, 4.74, 10.86], [1.39, 4.74, 10.86], [0.01, 5.87, 12.03], [2.77, 3.61, 12.02], [2.76, 8.37, 12.48], [0.0, 1.13, 12.48], [1.38, 0.0, 13.65], [4.14, 0.0, 13.65], [2.76, 1.13, 14.82], [0.0, 8.37, 14.82], [0.0, 3.62, 15.27], [2.76, 5.88, 15.27], [4.14, 4.75, 16.44], [1.38, 4.75, 16.44], [0.0, 5.88, 17.61], [2.76, 3.62, 17.61], [2.76, 8.37, 18.06], [0.0, 1.13, 18.06], [1.38, 0.0, 19.23], [4.14, 0.0, 19.23], [2.76, 1.13, 20.4], [0.0, 8.37, 20.4], [5.45, 3.62, 20.88], [2.69, 5.88, 20.87], [4.07, 4.75, 22.05], [1.31, 4.76, 22.05], [5.45, 5.88, 23.22], [2.69, 3.64, 23.23], [2.63, 8.27, 23.82], [5.39, 1.07, 23.73], [1.26, 9.48, 24.92], [4.0, 9.48, 24.93], [2.63, 1.17, 26.03], [5.39, 8.36, 26.11], [5.27, 8.69, 50.78], [2.85, 8.7, 50.76], [4.06, 7.11, 50.53], [1.29, 8.69, 49.8], [1.28, 7.11, 48.79], [4.08, 7.11, 48.64], [4.06, 8.69, 47.69], [1.39, 0.78, 46.82], [2.52, 8.69, 46.75], [0.03, 8.7, 46.65], [1.14, 7.1, 44.84], [4.15, 0.81, 44.71], [5.28, 8.72, 44.7], [2.62, 7.11, 43.74], [2.61, 8.7, 42.76], [5.45, 8.71, 42.76], [5.43, 7.12, 41.78], [2.77, 8.68, 40.82], [3.91, 7.1, 40.8], [1.39, 7.14, 40.68], [2.53, 8.68, 38.86], [0.02, 8.72, 38.73], [1.15, 7.14, 38.71], [4.01, 8.7, 37.76], [3.99, 7.11, 36.78], [1.32, 7.12, 36.78], [1.3, 8.7, 35.8], [4.16, 0.77, 34.84], [5.29, 8.68, 34.82], [2.78, 8.72, 34.7], [3.89, 7.12, 32.89], [1.4, 0.79, 32.77], [2.52, 8.7, 32.72], [5.38, 7.13, 31.83], [5.36, 8.71, 30.86], [2.64, 8.7, 30.76], [2.62, 7.12, 29.77], [5.38, 8.71, 28.95], [1.07, 7.11, 28.79], [4.16, 7.11, 28.77], [5.27, 2.36, 50.78], [2.85, 2.37, 50.76], [4.06, 0.78, 50.53], [1.29, 2.36, 49.8], [1.28, 0.78, 48.79], [4.08, 0.78, 48.64], [4.06, 2.36, 47.69], [1.39, 3.95, 46.82], [2.52, 2.36, 46.75], [0.03, 2.37, 46.65], [1.14, 0.77, 44.84], [4.15, 3.97, 44.71], [5.28, 2.39, 44.7], [2.62, 0.79, 43.74], [2.61, 2.37, 42.76], [5.45, 2.38, 42.76], [5.43, 0.79, 41.78], [2.77, 2.35, 40.82], [3.91, 0.77, 40.8], [1.39, 0.81, 40.68], [2.53, 2.35, 38.86], [0.02, 2.39, 38.73], [1.15, 0.81, 38.71], [4.01, 2.37, 37.76], [3.99, 0.78, 36.78], [1.32, 0.79, 36.78], [1.3, 2.38, 35.8], [4.16, 3.94, 34.84], [5.29, 2.35, 34.82], [2.78, 2.39, 34.7], [3.89, 0.79, 32.89], [1.4, 3.96, 32.79], [2.52, 2.38, 32.73], [5.38, 0.79, 31.83], [5.36, 2.38, 30.9], [2.64, 2.38, 30.77], [2.62, 0.8, 29.77], [5.38, 2.39, 29.02], [1.07, 0.81, 28.8], [4.17, 0.81, 28.78], [5.27, 5.53, 50.78], [2.85, 5.53, 50.76], [4.06, 3.95, 50.53], [1.29, 5.53, 49.8], [1.28, 3.95, 48.79], [4.08, 3.95, 48.64], [4.06, 5.53, 47.69], [1.39, 7.11, 46.82], [2.52, 5.53, 46.75], [0.03, 5.53, 46.65], [1.14, 3.94, 44.84], [4.15, 7.14, 44.71], [5.28, 5.55, 44.7], [2.62, 3.95, 43.74], [2.61, 5.53, 42.76], [5.45, 5.54, 42.76], [5.43, 3.96, 41.78], [2.77, 5.52, 40.82], [3.91, 3.94, 40.8], [1.39, 3.97, 40.68], [2.53, 5.52, 38.86], [0.02, 5.55, 38.73], [1.15, 3.97, 38.71], [4.01, 5.53, 37.76], [3.99, 3.95, 36.78], [1.32, 3.96, 36.78], [1.3, 5.54, 35.8], [4.16, 7.1, 34.84], [5.29, 5.52, 34.82], [2.78, 5.56, 34.7], [3.88, 3.96, 32.89], [1.4, 7.13, 32.77], [2.52, 5.54, 32.73], [5.39, 3.96, 31.85], [5.36, 5.54, 30.9], [2.64, 5.53, 30.77], [2.62, 3.96, 29.76], [5.38, 5.54, 29.01], [1.07, 3.96, 28.79], [4.17, 3.96, 28.77]], "largest_force_eV_per_A": 0.023}, "run_times": ["structure search with the learned potential PET-MAD and D3 (162 atoms): 457 s on 16 vCPUs (AMD EPYC).", "r²SCAN+rVV10 potentials and edges of a bulk crystal in our DFT code, 2 runs (6 to 10 atoms): 4 to 6 s each on 16 vCPUs (AMD EPYC).", "HSE06 band edges of a bulk crystal in our DFT code, 2 runs (6 to 10 atoms): 7 to 10 s each on 16 vCPUs (AMD EPYC).", "r²SCAN+rVV10 relaxation of a slab in our DFT code, 3 runs (42 to 162 atoms): 58 to 475 s each on 16 vCPUs (Intel Xeon).", "r²SCAN+rVV10 single point of a slab in our DFT code, 3 runs (42 to 162 atoms): 31 to 183 s each on 16 vCPUs (Intel Xeon)."]}